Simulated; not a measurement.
{"material": "P2₁/c NdS₂(100) on F-43m BAs(110)", "family": "junctions of semiconductors and insulators", "design": {"substrate": "BAs", "film": "NdS2", "fit": 1}, "method": "One abrupt interface between two stoichiometric slabs in vacuum, at 0 K, with the film strained to the substrate. Indices are on the axes of each space group's standard setting. Each crystal was relaxed beforehand in r²SCAN+rVV10 in VASP. The learned potential PET-MAD ranked its faces and endings, and with D3 chose the arrangement, and but for magnetic metals and some other magnets set the film's thinning and inner displacements and each slab's far face, which DFT holds as they are. r²SCAN+rVV10 in our DFT code (PAW, 480 eV, dipole correction) relaxed up to 6 Å on each side of the interface, and the same atoms of each slab alone, for up to three pairs of endings. The values are those of the pair with the highest work of separation less the cost of its two cuts, which is the potential's less what the bare slabs gain in DFT. Band edges are those of the unstrained bulk crystals in HSE06, plus any spin–orbit shift from r²SCAN in VASP, lined up by the atoms' potentials in each slab's middle, and followed to the interface along any field there.", "check_against_measurements": {"summary": "The valence offsets were compared with published measurements on 103 pairs, whatever face was measured, and the conduction offsets on 40, many of them derived from measured gaps. They were 0.91 and 0.93 eV off (root mean square). Half of the valence offsets were within 0.38 eV, but 19 missed by over 1 eV, and the worst by 3.9 eV. Sorted afterwards, those with a face that is said to be made neutral by a partly filled plane, or with a warning of a field, did no better than predicting no change, and those with a gap of over 6 eV were about 1.2 eV off. The work and the dipole are unchecked. About a fifth of the library was added after this comparison: most of its magnets, ordered alloys and semimetals, every crystal of over 24 atoms, and those with Pr, Nd or a noble gas.", "properties": {"valence offset": {"bar": "missed, with a mean error in a change of 0.92 eV, against a bar of 0.35 and 1.76 for predicting no change", "least_change_taken_as_resolved": "0.95 eV"}, "conduction offset": {"bar": "missed, with a mean error in a change of 0.70 eV, against a bar of 0.35 and 1.42 for predicting no change", "least_change_taken_as_resolved": "0.95 eV"}}}, "known_limit": "Our DFT code often warns that a k-mesh, which is shifted off Γ, lacks the crystal's symmetry. For 107 bulk crystals with that warning, the HSE06 gaps were within 0.1 eV of VASP's. Its effect on the slabs is untested.", "warnings": ["The 4f electrons of Nd are held in the core, as for a trivalent atom, by pslibrary's PAW files with an added f projector that was set by agreement with VASP.", "In real NdS₂, 4f levels can lie inside this gap, which may then be narrower, and neither code has them.", "Nothing tests how far the two crystals would react in time, or whether this interface could be grown. Other faces, endings or oxygen contents can give very different values."], "caution": "Some of these results are doubtful; see the notes after them.", "substrate": {"formula": "BAs", "space_group": "F-43m", "lattice_lengths_A": [4.78, 4.78, 4.78], "face": "(110)", "cells_in_the_ending": 1, "outer_planes_before_relaxing": "BAs, BAs at 1.7 Å", "on_the_relaxed_bare_face": "each element's outermost atom lies at a depth of 0.0 Å for As and 0.5 Å for B", "hse06_gap_eV": 1.75, "r2scan_rvv10_gap_without_spin_orbit_coupling_eV": 1.34, "spin_orbit_coupling_included": true, "bare_ionisation_energy_eV": 5.45, "bare_electron_affinity_eV": 3.69}, "film": {"formula": "NdS2", "space_group": "P2_1/c", "lattice_lengths_A": [8.099, 4.035, 8.038], "face": "(100)", "cells_in_the_ending": 1, "outer_planes_before_relaxing": "S₂, Nd₂ at 0.7 Å, S₄ at 3.0 Å", "on_the_relaxed_bare_face": "each element's outermost atom lies at a depth of 0.0 Å for S and 0.8 Å for Nd", "note": "The lattice lengths are the unstrained crystal's, and the bare levels the strained film's.", "hse06_gap_eV": 1.02, "r2scan_rvv10_gap_without_spin_orbit_coupling_eV": 0.57, "spin_orbit_coupling_included": true, "bare_ionisation_energy_eV": 6.0, "bare_electron_affinity_eV": 4.98}, "fit": "3 cells of NdS₂(100) on 6 of BAs(110), with [001] along [1-1-1], in 97.0 Å² and 276 atoms; the film is strained by +3.0% and −3.3% in the plane and +0.4% along its normal", "values": {"valence_offset_eV": -0.9, "conduction_offset_eV": -1.64, "work_of_separation_J_per_m2": 0.56, "shortest_distance_across_A": 1.96, "interface_dipole_eV": -0.35, "alignment": "staggered (type II), with the lower conduction edge in NdS₂ and the higher valence edge in BAs"}, "standard_errors": {"valence_offset_eV": 0.2, "conduction_offset_eV": 0.2, "interface_dipole_eV": 0.2}, "definitions": {"valence_offset_eV": "The film's valence edge less the substrate's.", "conduction_offset_eV": "The film's conduction edge less the substrate's.", "work_of_separation_J_per_m2": "The energy to part the interface into two relaxed slabs, with the film still strained.", "shortest_distance_across_A": "The shortest distance between an atom of the substrate and one of the film.", "interface_dipole_eV": "How far joining raises the film's levels against the substrate's, from where a common vacuum level puts them.", "standard_errors": "Rough allowances for tied endings, a field in a slab, charge in r²SCAN's bands or a semimetal's gap on the k-mesh. They aren't statistical, and leave out the method's own error."}, "search": ["the learned potential PET-MAD, with D3's dispersion, relaxed 32 placings, and has a work of separation of 0.57 J/m² for this one", "BAs ends, before relaxing and in one cell of its face, in BAs, BAs at 1.7 Å", "NdS₂ ends, before relaxing and in one cell of its face, in S₂, Nd₂ at 0.7 Å, S₄ at 3.0 Å", "the potential has no spin, and was given La in place of Nd"], "other_endings": [], "bonding": "shortest distance across 1.96 Å (S–B, the film's atom first); contacts within 1.17 times their covalent radii and 0.7 Å of both atoms' shortest: S–B 4.1 per nm² at 1.96–1.98 Å, S–As 2.1 per nm² at 2.28–2.30 Å, Nd–B 2.1 per nm² at 2.66–2.73 Å, Nd–As 5.2 per nm² at 2.91–3.32 Å", "structure": {"cell_A": [[6.761, 4.78, 0.0], [-6.761, 9.561, 0.0], [0.0, 0.0, 60.48]], "symbols": "B As B As B As B As B As B As B As B As B As B As B As B As B As B As B As B As B As B As B As B As B As B As B As B As B As B As B As B As B As B As B As B As B As B As B As B As B As B As B As B As B As B As B As B As B As B As B As B As B As B As B As B As B As B As B As B As B As B As B As B As B As B As B As B As B As B As B As B As B As B As B As B As B As B As B As B As B As B As B As B As B As B As B As B As S S Nd Nd S S S S Nd Nd S S S S Nd Nd S S S S Nd Nd S S S S Nd Nd S S S S Nd Nd S S S S Nd Nd S S S S Nd Nd S S S S Nd Nd S S S S Nd Nd S S S S Nd Nd S S S S Nd Nd S S S S Nd Nd S S S S Nd Nd S S S S Nd Nd S S S S Nd Nd S S S S Nd Nd S S S S Nd Nd S S", "substrate_atoms": 168, "positions_from_the_learned_potential_A": [[-1.69, 6.9, 7.46], [-3.38, 5.9, 6.93], [-3.38, 9.56, 8.76], [-1.69, 8.39, 8.77], [-1.69, 7.16, 10.47], [-3.38, 5.97, 10.46], [-3.38, 4.78, 12.15], [-1.69, 8.37, 12.15], [-1.69, 7.17, 13.84], [-3.38, 5.98, 13.84], [-3.38, 4.78, 15.53], [-1.69, 8.37, 15.53], [-1.69, 7.17, 17.22], [-3.38, 5.98, 17.22], [-3.38, 9.56, 18.91], [-1.69, 8.37, 18.91], [-1.69, 7.17, 20.6], [-3.38, 5.98, 20.6], [-3.38, 4.78, 22.29], [-1.69, 8.37, 22.29], [-1.69, 7.17, 23.98], [-3.38, 5.98, 23.98], [3.38, 9.57, 25.66], [-1.69, 8.37, 25.68], [-1.69, 7.18, 27.4], [-3.39, 5.98, 27.4], [3.4, 9.3, 28.78], [-1.73, 8.53, 29.01], [-1.69, 11.68, 7.46], [-3.38, 10.68, 6.93], [3.38, 4.78, 8.76], [5.07, 3.61, 8.77], [-1.69, 11.94, 10.47], [-3.38, 10.75, 10.46], [-3.38, 9.56, 12.15], [-1.69, 13.15, 12.15], [-1.69, 11.95, 13.84], [-3.38, 10.76, 13.84], [-3.38, 9.56, 15.53], [5.07, 3.59, 15.53], [-1.69, 11.95, 17.22], [-3.38, 10.76, 17.22], [3.38, 4.78, 18.91], [5.07, 3.59, 18.91], [-1.69, 11.95, 20.6], [-3.38, 10.76, 20.6], [-3.38, 9.56, 22.29], [5.07, 3.59, 22.29], [-1.69, 11.95, 23.98], [-3.38, 10.76, 23.98], [-3.37, 9.55, 25.68], [-1.67, 13.15, 25.67], [-1.68, 11.93, 27.39], [-3.39, 10.8, 27.34], [-3.54, 9.63, 29.03], [5.13, 3.79, 28.91], [1.69, 2.12, 7.46], [-0.0, 1.12, 6.93], [-0.0, 4.78, 8.76], [1.69, 3.61, 8.77], [1.69, 2.38, 10.47], [0.0, 1.19, 10.46], [0.0, 0.0, 12.15], [1.69, 3.59, 12.15], [1.69, 2.39, 13.84], [0.0, 1.2, 13.84], [0.0, 0.0, 15.53], [1.69, 3.59, 15.53], [1.69, 2.39, 17.22], [0.0, 1.2, 17.22], [-0.0, 4.78, 18.91], [1.69, 3.59, 18.91], [1.69, 2.39, 20.6], [0.0, 1.2, 20.6], [0.0, 0.0, 22.29], [1.69, 3.59, 22.29], [1.69, 2.39, 23.98], [-0.0, 1.2, 23.98], [-6.74, 9.55, 25.64], [1.68, 3.6, 25.63], [1.72, 2.42, 27.28], [0.02, 1.24, 27.28], [0.04, 0.11, 28.92], [1.7, 3.48, 28.99], [1.69, 6.9, 7.46], [-0.0, 5.9, 6.93], [-0.0, 9.56, 8.76], [1.69, 8.39, 8.77], [1.69, 7.16, 10.47], [0.0, 5.97, 10.46], [0.0, 4.78, 12.15], [1.69, 8.37, 12.15], [1.69, 7.17, 13.84], [0.0, 5.98, 13.84], [0.0, 4.78, 15.53], [1.69, 8.37, 15.53], [1.69, 7.17, 17.22], [0.0, 5.98, 17.22], [0.0, 9.56, 18.91], [1.69, 8.37, 18.91], [1.69, 7.17, 20.6], [0.0, 5.98, 20.6], [0.0, 4.78, 22.29], [1.69, 8.37, 22.29], [1.69, 7.17, 23.98], [-0.0, 5.98, 23.98], [-0.02, 4.79, 25.7], [1.68, 8.36, 25.67], [1.68, 7.1, 27.3], [-0.01, 5.97, 27.45], [-0.0, 4.6, 29.04], [1.73, 8.18, 29.0], [1.69, 11.68, 7.46], [-0.0, 10.68, 6.93], [-0.0, 14.34, 8.76], [-5.07, 8.39, 8.77], [1.69, 11.94, 10.47], [0.0, 10.75, 10.46], [0.0, 9.56, 12.15], [-5.07, 8.37, 12.15], [-5.07, 7.17, 13.84], [0.0, 10.76, 13.84], [0.0, 9.56, 15.53], [-5.07, 8.37, 15.53], [1.69, 11.95, 17.22], [-0.0, 10.76, 17.22], [-0.0, 14.34, 18.91], [-5.07, 8.37, 18.91], [-5.07, 7.17, 20.6], [-0.0, 10.76, 20.6], [0.0, 9.56, 22.29], [-5.07, 8.37, 22.29], [-5.07, 7.17, 23.98], [-0.0, 10.76, 23.98], [-0.0, 9.56, 25.7], [-5.06, 8.35, 25.66], [1.68, 11.95, 27.34], [0.01, 10.76, 27.41], [0.18, 9.53, 29.11], [-5.14, 8.36, 28.98], [5.07, 6.9, 7.46], [3.38, 5.9, 6.93], [3.38, 9.56, 8.76], [-1.69, 3.61, 8.77], [5.07, 7.16, 10.47], [3.38, 5.97, 10.46], [3.38, 4.78, 12.15], [-1.69, 3.59, 12.15], [-1.69, 2.39, 13.84], [3.38, 5.98, 13.84], [3.38, 4.78, 15.53], [-1.69, 3.59, 15.53], [5.07, 7.17, 17.22], [3.38, 5.98, 17.22], [3.38, 9.56, 18.91], [-1.69, 3.59, 18.91], [-1.69, 2.39, 20.6], [3.38, 5.98, 20.6], [3.38, 4.78, 22.29], [-1.69, 3.59, 22.29], [5.07, 7.17, 23.98], [3.38, 5.98, 23.98], [3.38, 4.75, 25.64], [-1.7, 3.6, 25.64], [5.05, 7.12, 27.23], [3.37, 5.95, 27.29], [3.33, 4.82, 29.03], [-1.69, 3.44, 28.95], [-2.93, 4.69, 53.55], [0.52, 6.97, 53.55], [-2.48, 7.53, 52.72], [1.1, 9.64, 52.72], [-1.33, 6.22, 50.46], [2.51, 7.97, 50.46], [-0.57, 8.2, 50.43], [-4.39, 6.43, 50.43], [0.56, 6.9, 48.14], [-2.99, 4.75, 48.14], [1.04, 9.75, 47.4], [-2.39, 7.43, 47.4], [-2.96, 4.65, 45.24], [0.48, 6.97, 45.24], [-2.48, 7.5, 44.5], [1.07, 9.64, 44.5], [-1.33, 6.2, 42.26], [2.49, 7.96, 42.27], [-0.58, 8.2, 42.25], [-4.4, 6.44, 42.25], [0.56, 6.9, 40.01], [-2.98, 4.75, 40.01], [1.04, 9.75, 39.27], [-2.39, 7.43, 39.27], [-2.95, 4.65, 37.11], [0.48, 6.97, 37.11], [-2.48, 7.5, 36.37], [1.07, 9.65, 36.37], [-1.33, 6.21, 34.02], [2.6, 7.97, 33.93], [-0.46, 8.15, 34.1], [-4.3, 6.42, 34.02], [0.85, 7.02, 31.84], [-2.95, 4.85, 31.74], [0.9, 10.13, 30.86], [-2.05, 7.46, 30.97], [-5.19, 7.88, 53.55], [-1.73, 10.16, 53.55], [-4.73, 10.72, 52.72], [-1.15, 12.83, 52.72], [-3.58, 9.41, 50.46], [0.25, 11.16, 50.46], [-2.82, 11.39, 50.43], [-6.64, 9.62, 50.43], [-1.7, 10.09, 48.14], [-5.24, 7.94, 48.14], [-1.21, 12.94, 47.4], [-4.64, 10.62, 47.4], [-5.21, 7.84, 45.24], [-1.78, 10.15, 45.24], [-4.73, 10.69, 44.5], [-1.19, 12.83, 44.5], [-3.58, 9.38, 42.26], [0.24, 11.15, 42.27], [-2.84, 11.39, 42.25], [-6.66, 9.62, 42.25], [-1.69, 10.09, 40.01], [-5.24, 7.94, 40.01], [-1.21, 12.94, 39.27], [-4.64, 10.62, 39.27], [-5.21, 7.84, 37.11], [-1.78, 10.15, 37.11], [-4.73, 10.69, 36.37], [-1.18, 12.83, 36.37], [-3.57, 9.37, 34.13], [0.3, 11.24, 34.12], [-2.84, 11.42, 34.17], [0.04, 0.23, 33.86], [-1.54, 10.04, 32.16], [-5.23, 8.09, 31.96], [-1.27, 12.74, 31.08], [-3.97, 10.41, 30.76], [-0.68, 1.5, 53.55], [2.78, 3.78, 53.55], [-0.23, 4.34, 52.72], [3.36, 6.45, 52.72], [0.92, 3.04, 50.46], [4.76, 4.78, 50.46], [1.68, 5.01, 50.43], [-2.14, 3.25, 50.43], [2.81, 3.71, 48.14], [-0.73, 1.57, 48.14], [3.3, 6.56, 47.4], [-0.14, 4.25, 47.4], [-0.7, 1.46, 45.24], [2.73, 3.78, 45.24], [-0.22, 4.31, 44.5], [3.32, 6.46, 44.5], [0.93, 3.01, 42.26], [4.74, 4.78, 42.27], [1.67, 5.01, 42.25], [-2.15, 3.25, 42.25], [2.81, 3.71, 40.01], [-0.73, 1.57, 40.01], [3.3, 6.56, 39.27], [-0.14, 4.25, 39.27], [-0.7, 1.47, 37.11], [2.73, 3.78, 37.11], [-0.22, 4.31, 36.37], [3.32, 6.46, 36.37], [0.85, 3.05, 34.0], [4.71, 4.78, 34.01], [1.69, 5.04, 34.06], [-2.04, 3.21, 33.82], [2.8, 3.52, 31.95], [-0.61, 1.63, 31.31], [3.39, 5.91, 30.65], [-0.09, 4.63, 31.03]], "relaxed_positions_A": [[-1.69, 6.9, 7.46], [-3.38, 5.9, 6.93], [-3.38, 9.56, 8.76], [-1.69, 8.39, 8.77], [-1.69, 7.16, 10.47], [-3.38, 5.97, 10.46], [-3.38, 4.78, 12.15], [-1.69, 8.37, 12.15], [-1.69, 7.17, 13.84], [-3.38, 5.98, 13.84], [-3.38, 4.78, 15.53], [-1.69, 8.37, 15.53], [-1.69, 7.17, 17.22], [-3.38, 5.98, 17.22], [-3.38, 9.56, 18.91], [-1.69, 8.37, 18.91], [-1.69, 7.17, 20.6], [-3.38, 5.98, 20.6], [-3.38, 4.78, 22.29], [-1.69, 8.37, 22.29], [-1.69, 7.17, 23.98], [-3.38, 5.98, 23.98], [3.38, 9.58, 25.68], [-1.69, 8.37, 25.69], [-1.7, 7.19, 27.41], [-3.38, 5.96, 27.42], [3.43, 9.46, 29.0], [-1.74, 8.56, 29.02], [-1.69, 11.68, 7.46], [-3.38, 10.68, 6.93], [3.38, 4.78, 8.76], [5.07, 3.61, 8.77], [-1.69, 11.94, 10.47], [-3.38, 10.75, 10.46], [-3.38, 9.56, 12.15], [-1.69, 13.15, 12.15], [-1.69, 11.95, 13.84], [-3.38, 10.76, 13.84], [-3.38, 9.56, 15.53], [5.07, 3.59, 15.53], [-1.69, 11.95, 17.22], [-3.38, 10.76, 17.22], [3.38, 4.78, 18.91], [5.07, 3.59, 18.91], [-1.69, 11.95, 20.6], [-3.38, 10.76, 20.6], [-3.38, 9.56, 22.29], [5.07, 3.59, 22.29], [-1.69, 11.95, 23.98], [-3.38, 10.76, 23.98], [-3.37, 9.56, 25.68], [-1.67, 13.15, 25.67], [-1.68, 11.94, 27.39], [-3.39, 10.8, 27.34], [-3.55, 9.65, 29.04], [5.13, 3.79, 28.92], [1.69, 2.12, 7.46], [-0.0, 1.12, 6.93], [-0.0, 4.78, 8.76], [1.69, 3.61, 8.77], [1.69, 2.38, 10.47], [0.0, 1.19, 10.46], [0.0, 0.0, 12.15], [1.69, 3.59, 12.15], [1.69, 2.39, 13.84], [0.0, 1.2, 13.84], [0.0, 0.0, 15.53], [1.69, 3.59, 15.53], [1.69, 2.39, 17.22], [0.0, 1.2, 17.22], [0.0, 4.78, 18.91], [1.69, 3.59, 18.91], [1.69, 2.39, 20.6], [0.0, 1.2, 20.6], [0.0, 0.0, 22.29], [1.69, 3.59, 22.29], [1.69, 2.39, 23.98], [0.0, 1.2, 23.98], [-6.74, 9.55, 25.65], [1.68, 3.6, 25.64], [1.7, 2.41, 27.29], [0.02, 1.22, 27.29], [0.03, 0.16, 29.03], [1.69, 3.49, 29.02], [1.69, 6.9, 7.46], [-0.0, 5.9, 6.93], [-0.0, 9.56, 8.76], [1.69, 8.39, 8.77], [1.69, 7.16, 10.47], [0.0, 5.97, 10.46], [0.0, 4.78, 12.15], [1.69, 8.37, 12.15], [1.69, 7.17, 13.84], [0.0, 5.98, 13.84], [0.0, 4.78, 15.53], [1.69, 8.37, 15.53], [1.69, 7.17, 17.22], [0.0, 5.98, 17.22], [0.0, 9.56, 18.91], [1.69, 8.37, 18.91], [1.69, 7.17, 20.6], [0.0, 5.98, 20.6], [0.0, 4.78, 22.29], [1.69, 8.37, 22.29], [1.69, 7.17, 23.98], [0.0, 5.98, 23.98], [-0.02, 4.79, 25.7], [1.69, 8.36, 25.68], [1.7, 7.12, 27.32], [-0.01, 5.98, 27.45], [-0.02, 4.6, 29.05], [1.76, 8.21, 29.04], [1.69, 11.68, 7.46], [-0.0, 10.68, 6.93], [-0.0, 14.34, 8.76], [-5.07, 8.39, 8.77], [1.69, 11.94, 10.47], [0.0, 10.75, 10.46], [0.0, 9.56, 12.15], [-5.07, 8.37, 12.15], [-5.07, 7.17, 13.84], [0.0, 10.76, 13.84], [0.0, 9.56, 15.53], [-5.07, 8.37, 15.53], [1.69, 11.95, 17.22], [0.0, 10.76, 17.22], [0.0, 14.34, 18.91], [-5.07, 8.37, 18.91], [-5.07, 7.17, 20.6], [0.0, 10.76, 20.6], [0.0, 9.56, 22.29], [-5.07, 8.37, 22.29], [-5.07, 7.17, 23.98], [0.0, 10.76, 23.98], [0.0, 9.56, 25.7], [-5.06, 8.35, 25.66], [1.7, 11.94, 27.35], [0.02, 10.76, 27.42], [0.19, 9.53, 29.14], [-5.15, 8.36, 28.99], [5.07, 6.9, 7.46], [3.38, 5.9, 6.93], [3.38, 9.56, 8.76], [-1.69, 3.61, 8.77], [5.07, 7.16, 10.47], [3.38, 5.97, 10.46], [3.38, 4.78, 12.15], [-1.69, 3.59, 12.15], [-1.69, 2.39, 13.84], [3.38, 5.98, 13.84], [3.38, 4.78, 15.53], [-1.69, 3.59, 15.53], [5.07, 7.17, 17.22], [3.38, 5.98, 17.22], [3.38, 9.56, 18.91], [-1.69, 3.59, 18.91], [-1.69, 2.39, 20.6], [3.38, 5.98, 20.6], [3.38, 4.78, 22.29], [-1.69, 3.59, 22.29], [5.07, 7.17, 23.98], [3.38, 5.98, 23.98], [3.38, 4.75, 25.64], [-1.7, 3.6, 25.65], [5.06, 7.12, 27.25], [3.38, 5.95, 27.3], [3.34, 4.82, 29.05], [-1.71, 3.44, 28.95], [-2.95, 4.7, 53.41], [0.5, 6.97, 53.41], [-2.5, 7.54, 52.58], [1.08, 9.65, 52.58], [-1.35, 6.23, 50.32], [2.49, 7.98, 50.32], [-0.59, 8.21, 50.29], [-4.41, 6.44, 50.29], [0.54, 6.9, 48.0], [-3.01, 4.76, 48.0], [1.02, 9.76, 47.26], [-2.41, 7.44, 47.26], [-2.98, 4.66, 45.1], [0.46, 6.97, 45.1], [-2.5, 7.51, 44.36], [1.05, 9.65, 44.36], [-1.35, 6.2, 42.12], [2.47, 7.97, 42.13], [-0.6, 8.21, 42.1], [-4.42, 6.44, 42.11], [0.54, 6.91, 39.87], [-3.0, 4.76, 39.87], [1.02, 9.76, 39.13], [-2.41, 7.44, 39.13], [-2.97, 4.66, 36.97], [0.46, 6.97, 36.97], [-2.5, 7.51, 36.23], [1.05, 9.65, 36.23], [-1.37, 6.19, 33.99], [2.56, 7.99, 33.88], [-0.48, 8.13, 34.01], [-4.35, 6.44, 33.96], [0.9, 7.06, 31.73], [-3.0, 4.93, 31.63], [0.88, 10.13, 30.89], [-2.05, 7.49, 31.0], [-5.21, 7.88, 53.41], [-1.75, 10.16, 53.41], [-4.75, 10.73, 52.58], [-1.17, 12.83, 52.58], [-3.6, 9.42, 50.32], [0.24, 11.16, 50.32], [-2.84, 11.39, 50.29], [-6.66, 9.63, 50.29], [-1.72, 10.09, 48.0], [-5.26, 7.95, 48.0], [-1.23, 12.94, 47.26], [-4.66, 10.63, 47.26], [-5.23, 7.84, 45.1], [-1.8, 10.16, 45.1], [-4.75, 10.69, 44.36], [-1.21, 12.84, 44.36], [-3.6, 9.39, 42.12], [0.22, 11.16, 42.13], [-2.86, 11.39, 42.1], [-6.68, 9.63, 42.11], [-1.71, 10.09, 39.87], [-5.26, 7.95, 39.87], [-1.23, 12.94, 39.13], [-4.66, 10.63, 39.13], [-5.23, 7.85, 36.97], [-1.8, 10.16, 36.97], [-4.75, 10.7, 36.23], [-1.2, 12.84, 36.23], [-3.6, 9.36, 34.06], [0.26, 11.26, 34.05], [-2.87, 11.43, 34.08], [-0.02, 0.25, 33.8], [-1.56, 10.01, 32.11], [-5.31, 8.11, 31.88], [-1.3, 12.65, 31.09], [-3.99, 10.42, 30.79], [-0.7, 1.51, 53.41], [2.76, 3.79, 53.41], [-0.25, 4.35, 52.58], [3.34, 6.46, 52.58], [0.9, 3.04, 50.32], [4.74, 4.79, 50.32], [1.66, 5.02, 50.29], [-2.16, 3.25, 50.29], [2.79, 3.72, 48.0], [-0.75, 1.57, 48.0], [3.28, 6.57, 47.26], [-0.16, 4.25, 47.26], [-0.72, 1.47, 45.1], [2.71, 3.78, 45.1], [-0.24, 4.32, 44.36], [3.3, 6.46, 44.36], [0.91, 3.02, 42.12], [4.72, 4.78, 42.13], [1.65, 5.02, 42.1], [-2.17, 3.26, 42.11], [2.79, 3.72, 39.87], [-0.75, 1.57, 39.87], [3.28, 6.57, 39.13], [-0.16, 4.25, 39.13], [-0.72, 1.47, 36.97], [2.71, 3.79, 36.97], [-0.24, 4.32, 36.23], [3.3, 6.47, 36.23], [0.83, 3.03, 33.92], [4.66, 4.78, 33.99], [1.65, 5.03, 33.97], [-2.08, 3.2, 33.78], [2.8, 3.52, 31.88], [-0.54, 1.78, 31.15], [3.42, 5.89, 30.69], [-0.11, 4.71, 31.01]], "largest_force_eV_per_A": 0.07}, "notes_on_the_results": {"warnings": ["In r²SCAN's narrower gaps the two crystals' bands overlap, so charge that passes between them may make the offsets too small."]}, "run_times": ["structure search with the learned potential PET-MAD and D3 (276 atoms): 492 s on 16 vCPUs (Intel Xeon).", "r²SCAN+rVV10 potentials and edges of a bulk crystal in our DFT code, 2 runs (2 to 12 atoms): 4 to 9 s each on 16 vCPUs (AMD EPYC).", "HSE06 band edges of a bulk crystal in our DFT code (2 atoms): 8 s on 16 vCPUs (Intel Xeon).", "HSE06 band edges of a bulk crystal in our DFT code (12 atoms): 29 s on 16 vCPUs (AMD EPYC).", "r²SCAN+rVV10 relaxation of a slab in our DFT code, 3 runs (108 to 276 atoms): 166 to 1,047 s each on 16 vCPUs (AMD EPYC, Intel Xeon).", "r²SCAN+rVV10 single point of a slab in our DFT code, 3 runs (108 to 276 atoms): 117 to 1,185 s each on 16 vCPUs (AMD EPYC, Intel Xeon)."]}